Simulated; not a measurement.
{"material": "Im-3m Ta(110) on P-42₁m BaTe₃(100)", "family": "metals on semiconductors and insulators", "design": {"substrate": "BaTe3", "film": "Ta", "fit": 1}, "method": "One abrupt interface between two stoichiometric slabs in vacuum, at 0 K, with the film strained to the substrate. Indices are on the axes of each space group's standard setting. Each crystal was relaxed beforehand in r²SCAN+rVV10 in VASP. The learned potential PET-MAD ranked its faces and endings, and with D3 chose the arrangement, and but for magnetic metals and some other magnets set the film's thinning and inner displacements and each slab's far face, which DFT holds as they are. r²SCAN+rVV10 in our DFT code (PAW, 480 eV, dipole correction) relaxed up to 6 Å on each side of the interface, and the same atoms of each slab alone, for up to three pairs of endings. The values are those of the pair with the highest work of separation less the cost of its two cuts, which is the potential's less what the bare slabs gain in DFT. Band edges are those of the unstrained bulk crystals in HSE06, plus any spin–orbit shift from r²SCAN in VASP, lined up by the atoms' potentials in each slab's middle, and followed to the interface along any field there.", "check_against_measurements": {"summary": "The barriers were compared with published measurements on 249 pairs, whatever face was measured and with a pair's two barriers related by its measured gap, and were 0.45 eV off for electrons and 0.53 for holes (root mean square), with the largest misses on wide gaps. Their differences between two substrates under one metal beat predicting none, though for electrons only narrowly without the gaps of over 5 eV, but those between two metals on one substrate didn't: they were 0.44 eV off against 0.38, though 70% of those measured at 0.2 eV or more had the right sign. The works were compared with those of 62 pairs, mostly from liquid drops on ceramics or glass and then raised by 28% (the median by which the solid metals' calculated surface energies exceed their liquids' measured surface tensions), and were 0.76 J/m² too high on average, most of all on nitrides, SiC and diamond, and their differences were worse than predicting none (1.04 against 0.54 J/m²). The dipole is unchecked. Where two metals' barriers were calculated to differ by 0.65 eV or more, the measured difference was typically a third of that, so a ranking of metals is the calculation's, and may not hold in real contacts. The 25 electron barriers that were calculated at 0.6 eV or less, with 1.5 eV or more for holes, were 0.5 eV too low on average. About a fifth of the library was added after this comparison: most of its magnets, ordered alloys and semimetals, every crystal of over 24 atoms, and those with Pr, Nd or a noble gas. Eleven electron barriers with those metals, seven of them Cr's, were then 0.77 eV off, or 0.43 without Cr on BN, which was 2.2 eV too low. Three more were stopped unfinished.", "properties": {"electron barrier": {"bar": "missed, with an error in a change of substrate of 0.63 eV, against a bar of 0.40 and 1.31 for predicting no change", "least_change_taken_as_resolved": "0.65 eV"}, "hole barrier": {"bar": "missed, with an error in a change of substrate of 0.80 eV, against a bar of 0.40 and 1.71 for predicting no change", "least_change_taken_as_resolved": "0.8 eV"}}, "failed": {"a barrier's change between two metals on one substrate": "an error of 0.44 eV, against a bar of 0.40 and 0.38 for predicting no change", "work of separation": "an error in a change of 1.04 J/m², against a bar of 0.45 and 0.54 for predicting no change"}}, "known_limit": "Against measurements of liquid metals on crystals with a gap, this method's works of separation did worse than predicting no change. They are those of ideal, clean faces, and can be many times the measured ones, above all on diamond, SiC and nitrides.", "warnings": ["Nothing tests how far the two crystals would react in time, or whether this interface could be grown. Other faces, endings or oxygen contents can give very different values."], "caution": "Some of these results are doubtful; see the notes after them.", "substrate": {"formula": "BaTe3", "space_group": "P-42_1m", "lattice_lengths_A": [7.971, 7.971, 4.426], "face": "(100)", "cells_in_the_ending": 1, "outer_planes_before_relaxing": "Te, BaTe at 1.6 Å", "on_the_relaxed_bare_face": "each element's outermost atom lies at a depth of 0.0 Å for Te and 2.0 Å for Ba", "hse06_gap_eV": 1.38, "r2scan_rvv10_gap_without_spin_orbit_coupling_eV": 1.07, "spin_orbit_coupling_included": true, "bare_ionisation_energy_eV": 5.68, "bare_electron_affinity_eV": 4.3}, "film": {"formula": "Ta", "space_group": "Im-3m", "lattice_lengths_A": [3.294, 3.294, 3.294], "face": "(110)", "cells_in_the_ending": 1, "outer_planes_before_relaxing": "Ta, Ta at 2.3 Å", "note": "The lattice lengths are the unstrained crystal's, and the bare levels the strained film's.", "bare_work_function_eV": 4.92}, "fit": "9 cells of Ta(110) on 2 of BaTe₃(100), with [1-12] along [010], in 70.6 Å² and 93 atoms; the film is strained by +3.4% and −1.2% in the plane and −1.0% along its normal", "values": {"electron_barrier_eV": 1.07, "hole_barrier_eV": 0.31, "work_of_separation_J_per_m2": 2.73, "shortest_distance_across_A": 2.72, "interface_dipole_eV": -0.45}, "standard_errors": {}, "definitions": {"electron_barrier_eV": "The substrate's conduction edge less the Fermi level.", "hole_barrier_eV": "The Fermi level less the substrate's valence edge.", "work_of_separation_J_per_m2": "The energy to part the interface into two relaxed slabs, with the film still strained.", "shortest_distance_across_A": "The shortest distance between an atom of the substrate and one of the film.", "interface_dipole_eV": "How far joining raises the film's levels against the substrate's, from where a common vacuum level puts them."}, "search": ["the learned potential PET-MAD, with D3's dispersion, relaxed 32 placings, and has a work of separation of 2.86 J/m² for this one", "BaTe₃ ends, before relaxing and in one cell of its face, in Te, BaTe at 1.6 Å"], "other_endings": [], "bonding": "shortest distance across 2.72 Å (Ta–Te, the film's atom first); contacts within 1.17 times their covalent radii and 0.7 Å of both atoms' shortest: Ta–Te 19.8 per nm² at 2.72–3.39 Å", "structure": {"cell_A": [[0.0, 7.971, 0.0], [-8.853, 0.0, 0.0], [0.0, 0.0, 48.0]], "symbols": "Te Ba Te Te Te Ba Te Te Te Ba Te Te Te Ba Te Te Te Ba Te Te Te Ba Te Te Te Ba Te Te Te Ba Te Te Te Ba Te Te Te Ba Te Te Te Ba Te Te Te Ba Te Te Ta Ta Ta Ta Ta Ta Ta Ta Ta Ta Ta Ta Ta Ta Ta Ta Ta Ta Ta Ta Ta Ta Ta Ta Ta Ta Ta Ta Ta Ta Ta Ta Ta Ta Ta Ta Ta Ta Ta Ta Ta Ta Ta Ta Ta", "substrate_atoms": 48, "positions_from_the_learned_potential_A": [[-2.25, 1.98, 6.71], [-4.42, 3.97, 8.71], [-0.5, 0.34, 8.14], [-2.17, 6.57, 9.77], [-2.2, 2.36, 10.83], [-4.43, 0.0, 12.38], [-3.89, 3.99, 12.38], [-2.23, 5.59, 13.98], [-2.2, 1.6, 14.77], [-4.43, 3.99, 16.37], [-0.54, 0.0, 16.37], [-2.2, 6.37, 17.97], [-2.23, 2.38, 18.75], [-4.43, 0.0, 20.35], [-3.89, 3.99, 20.35], [-2.23, 5.59, 21.95], [-2.2, 1.6, 22.74], [-4.43, 3.99, 24.34], [-0.54, 0.0, 24.34], [-2.09, 6.34, 26.04], [-2.3, 2.87, 26.79], [-4.56, 0.66, 27.74], [-4.32, 3.44, 30.06], [-2.47, 7.08, 30.01], [-6.67, 1.98, 6.71], [-8.85, 3.97, 8.71], [-4.92, 0.34, 8.14], [-6.6, 6.57, 9.77], [-6.63, 2.36, 10.83], [0.0, 0.0, 12.38], [-8.32, 3.99, 12.38], [-6.66, 5.59, 13.98], [-6.62, 1.6, 14.77], [0.0, 3.99, 16.37], [-4.96, 0.0, 16.37], [-6.62, 6.37, 17.97], [-6.66, 2.38, 18.75], [0.0, 0.0, 20.35], [-8.32, 3.99, 20.35], [-6.66, 5.59, 21.95], [-6.62, 1.6, 22.74], [0.0, 3.99, 24.34], [-4.96, 0.0, 24.34], [-6.53, 6.32, 26.01], [-6.79, 3.02, 26.96], [-0.05, 0.61, 27.88], [-0.51, 3.81, 30.0], [-6.41, 6.46, 30.01], [-1.07, 7.76, 41.29], [-2.06, 1.11, 39.11], [-1.08, 7.75, 36.77], [-2.07, 1.11, 34.48], [-1.06, 7.76, 32.3], [-4.02, 7.76, 41.29], [-5.01, 1.11, 39.11], [-4.03, 7.75, 36.77], [-5.01, 1.11, 34.46], [-4.15, 7.78, 32.16], [-3.04, 2.44, 41.29], [-4.03, 3.77, 39.11], [-3.05, 2.44, 36.77], [-4.02, 3.75, 34.4], [-2.91, 2.36, 32.18], [-2.06, 5.1, 41.29], [-3.05, 6.43, 39.11], [-2.07, 5.1, 36.77], [-3.05, 6.43, 34.37], [-2.1, 5.05, 32.02], [-6.98, 7.76, 41.29], [-7.96, 1.11, 39.11], [-6.99, 7.75, 36.77], [-7.97, 1.12, 34.54], [-7.08, 7.89, 32.23], [-5.99, 2.44, 41.29], [-6.98, 3.77, 39.11], [-6.0, 2.44, 36.77], [-6.98, 3.79, 34.44], [-5.92, 2.45, 32.25], [-5.01, 5.1, 41.29], [-6.0, 6.43, 39.11], [-5.02, 5.1, 36.77], [-6.02, 6.44, 34.44], [-5.06, 5.13, 32.14], [-0.09, 2.44, 41.29], [-1.08, 3.77, 39.11], [-0.1, 2.44, 36.77], [-1.08, 3.77, 34.41], [-8.82, 2.36, 32.22], [-7.96, 5.1, 41.29], [-0.1, 6.43, 39.11], [-7.97, 5.1, 36.77], [-0.1, 6.4, 34.47], [-7.98, 5.15, 32.17]], "relaxed_positions_A": [[-2.25, 1.98, 6.71], [-4.42, 3.97, 8.71], [-0.5, 0.34, 8.14], [-2.17, 6.57, 9.77], [-2.2, 2.36, 10.83], [-4.43, 0.0, 12.38], [-3.89, 3.99, 12.38], [-2.23, 5.59, 13.98], [-2.2, 1.6, 14.77], [-4.43, 3.99, 16.37], [-0.54, 0.0, 16.37], [-2.2, 6.37, 17.97], [-2.23, 2.38, 18.75], [-4.43, 0.0, 20.35], [-3.89, 3.99, 20.35], [-2.23, 5.59, 21.95], [-2.2, 1.6, 22.74], [-4.43, 3.99, 24.34], [-0.54, 0.0, 24.34], [-2.13, 6.38, 26.02], [-2.25, 2.83, 26.81], [-4.56, 0.64, 27.71], [-4.3, 3.42, 30.05], [-2.48, 7.1, 30.04], [-6.67, 1.98, 6.71], [-8.85, 3.97, 8.71], [-4.92, 0.34, 8.14], [-6.6, 6.57, 9.77], [-6.63, 2.36, 10.83], [0.0, 0.0, 12.38], [-8.32, 3.99, 12.38], [-6.66, 5.59, 13.98], [-6.62, 1.6, 14.77], [0.0, 3.99, 16.37], [-4.96, 0.0, 16.37], [-6.62, 6.37, 17.97], [-6.66, 2.38, 18.75], [0.0, 0.0, 20.35], [-8.32, 3.99, 20.35], [-6.66, 5.59, 21.95], [-6.62, 1.6, 22.74], [0.0, 3.99, 24.34], [-4.96, 0.0, 24.34], [-6.58, 6.35, 25.98], [-6.77, 3.01, 26.99], [-0.01, 0.57, 27.89], [-0.52, 3.8, 29.99], [-6.39, 6.41, 30.02], [-1.07, 7.74, 41.26], [-2.06, 1.09, 39.08], [-1.08, 7.73, 36.74], [-2.06, 1.1, 34.48], [-1.02, 7.7, 32.3], [-4.02, 7.74, 41.26], [-5.01, 1.09, 39.08], [-4.03, 7.73, 36.74], [-5.02, 1.08, 34.48], [-4.16, 7.74, 32.19], [-3.04, 2.42, 41.26], [-4.03, 3.75, 39.08], [-3.05, 2.42, 36.74], [-4.02, 3.73, 34.41], [-2.93, 2.34, 32.18], [-2.06, 5.08, 41.26], [-3.04, 6.4, 39.08], [-2.07, 5.07, 36.74], [-3.05, 6.39, 34.39], [-2.09, 5.02, 32.06], [-6.97, 7.74, 41.26], [-7.96, 1.09, 39.08], [-6.98, 7.73, 36.74], [-7.96, 1.1, 34.52], [-7.07, 7.87, 32.23], [-5.99, 2.42, 41.26], [-6.98, 3.75, 39.08], [-6.0, 2.42, 36.74], [-6.99, 3.76, 34.43], [-5.98, 2.43, 32.25], [-5.01, 5.08, 41.26], [-6.0, 6.4, 39.08], [-5.02, 5.07, 36.74], [-6.0, 6.4, 34.43], [-5.05, 5.09, 32.13], [-0.09, 2.42, 41.26], [-1.08, 3.75, 39.08], [-0.1, 2.42, 36.74], [-1.09, 3.75, 34.4], [-8.85, 2.33, 32.22], [-7.96, 5.08, 41.26], [-0.09, 6.4, 39.08], [-7.97, 5.07, 36.74], [-0.09, 6.38, 34.48], [-7.98, 5.12, 32.14]], "largest_force_eV_per_A": 0.049}, "notes_on_the_results": {"warnings": ["The joined cell has rearranged, moving an atom of Te in BaTe₃ by 2.0 Å, and another search could end elsewhere.", "The crystals have begun to react or mix, and the values include that. These atoms have lost at least half of their shortest bonds to their own crystal, and are bonded to the other: 4 Te of BaTe₃ (from Te to Ta)."]}, "run_times": ["structure search with the learned potential PET-MAD and D3 (93 atoms): 143 s on 16 vCPUs (AMD EPYC).", "r²SCAN+rVV10 potentials and edges of a bulk crystal in our DFT code (8 atoms): 6 s on 16 vCPUs (AMD EPYC).", "HSE06 band edges of a bulk crystal in our DFT code (8 atoms): 32 s on 16 vCPUs (Intel Xeon).", "r²SCAN+rVV10 relaxation of a slab in our DFT code, 3 runs (45 to 93 atoms): 52 to 256 s each on 16 vCPUs (AMD EPYC).", "r²SCAN+rVV10 single point of a slab in our DFT code, 3 runs (45 to 93 atoms): 29 to 181 s each on 16 vCPUs (AMD EPYC)."]}